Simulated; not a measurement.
{"formula": "Y4Pt2Ga5", "space_group": "P2/m", "property": "orbital make-up of the electronic states", "method": {"name": "r²SCAN, with Löwdin's projections of the states", "program": "our DFT code", "known_error": "In our tests on 61 crystals, our DFT code and VASP agreed within 0.05 eV on a centre and 1 point on a share nine times in ten, but another choice of orbitals often changes a share by 10 to 60% of itself, and typically moves a centre by 0.1 eV, or by 0.3 for an early metal's d and 0.7 for a metal's p."}, "notes": ["Our DFT code projects the states on free atoms' orbitals, made orthogonal by Löwdin's method, and our own script averages over energy, so counts and shares are approximate.", "A shell's centre is the mean energy of the middle 80% of its filled states, over all its element's atoms, and its marks are the means around their 10% and 90% points. Its count includes its share of the bonds, so a formally empty shell has one too.", "Energies are from the Fermi level, and states are counted down to −12 eV, or −17 for Y 4d, Ga 4s and Ga 4p. A shell may have gaps between its marks, so its centre is a mean and needn't be a level. Weight in a distant band can pull a mark far out, and the centre too.", "Densities of states are of both spins, and are converged to about 5%, except beside narrow peaks and in dips. Those at the Fermi level are averaged over about 0.1 eV, so beside a steep edge they take in its tail.", "The rest of the states lies in shells that aren't named, such as most elements' outer s, or in no orbital, as between the atoms. Most metals' empty p shells aren't projected on, so their neighbours' counts and shares take in part of that weight.", "The d shell of Y is wide enough to take in part of the neighbours' states, so its weight in the filled states and at the Fermi level can be too high.", "These states are calculated without spin–orbit coupling, which would split Pt 5d."], "values": {"filled_shells": {"Y 4d": {"electrons_per_atom": 2.0, "centre_eV": -2.58, "lower_mark_eV": -6.1, "upper_mark_eV": -0.3}, "Pt 5d": {"electrons_per_atom": 9.0, "centre_eV": -3.69, "lower_mark_eV": -4.9, "upper_mark_eV": -2.2}, "Ga 4s": {"electrons_per_atom": 1.2, "centre_eV": -6.25, "lower_mark_eV": -8.6, "upper_mark_eV": -2.4}, "Ga 4p": {"electrons_per_atom": 2.2, "centre_eV": -2.51, "lower_mark_eV": -6.6, "upper_mark_eV": -0.4}}, "states_at_the_fermi_level_per_eV_per_atom": 0.52, "mean_states_per_eV_per_atom_in_ranges_from_the_fermi_level": {"−1.5 to 0 eV": 0.55, "−0.3 to 0 eV": 0.52, "0 to 0.3 eV": 0.53, "0 to 1.5 eV": 0.48}, "shares_at_the_fermi_level_percent": {"Y 4d": 45, "Ga 4p": 37, "Pt 5d": 5, "Ga 4s": 3, "the rest": 9}, "states_at_the_fermi_level_per_eV_per_atom_of_its_element": {"Y 4d": 0.65, "Pt 5d": 0.16, "Ga 4s": 0.036, "Ga 4p": 0.43}}, "structure": {"cell": {"a": 7.06, "b": 3.615, "c": 9.209, "beta": 94.05}, "sites": [["Y", "2m", 0.2501, 0, 0.5598], ["Y", "2m", 0.3219, 0, 0.1243], ["Pt", "2n", 0.4277, 0.5, 0.3549], ["Ga", "1b", 0, 0.5, 0], ["Ga", "2n", 0.0523, 0.5, 0.2992], ["Ga", "2n", 0.3078, 0.5, 0.8413]], "relaxed_in": "r²SCAN", "starting_structure": "a guess, made by putting other elements into a known structure and scaling its cell"}, "ground_state": {"method": "r²SCAN", "program": "our DFT code", "energy_above_hull_meV_per_atom": 170, "magnetic_order": "none"}, "notes_on_the_results": {"notes": ["Within 1.5 eV of the Fermi level the density of states, per eV and atom and averaged over about 0.1 eV, is highest (0.61) at −0.60 eV. Within 1.5 eV of the Fermi level it is lowest (0.42) at +1.05 eV."]}, "run_times": {"this_property": ["Our DFT code, r²SCAN single point with density of states (11 atoms, 200 k-points, 1,260-point k-mesh for the density of states): 41 s on 16 vCPUs (AMD EPYC)."]}}